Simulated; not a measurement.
{"formula": "SrC18", "space_group": "P-62m", "property": "plasma frequency and Fermi velocity", "method": {"name": "r²SCAN+rVV10", "program": "The DFT code and BoltzTraP2 26.3.1", "known_error": "In our tests on 28 metals, its plasma frequencies missed the measured ones by 13% in the median and were mostly too high, most of all in the magnets Fe and FeSn, at 1.7 and 2.6 times the measured."}, "notes": ["BoltzTraP2 interpolated the bands from 260 irreducible k-points. The sums over the Fermi surface are at 300 K, without spin–orbit coupling. The plasma frequency is Drude's, unscreened. All electrons are taken to have one mean free path λ, which isn't calculated. Correlations that make electrons heavier are left out."], "caution": "Some of these results are doubtful; see the notes after them.", "structure": {"cell": {"a": 4.271, "c": 11.669}, "sites": [["Sr", "1a", 0, 0, 0], ["C", "1b", 0, 0, 0.5], ["C", "2d", "1/3", "2/3", 0.5], ["C", "3g", 0.3333, 0, 0.5], ["C", "6i", 0.333, 0, 0.2159], ["C", "6i", 0.667, 0, 0.2159]], "relaxed_in": "r²SCAN+rVV10", "starting_structure": "a guess, made by putting other elements into another crystal's structure, and relaxing or resizing it with learned potentials"}, "values": {"plasma_frequency_eV": 4.15, "rms_fermi_velocity_1e5_m_per_s": 7.24, "resistivity_times_mean_free_path_1e-16_ohm_m2": 21.1, "lowest_plasma_frequency_eV": 0.13, "highest_plasma_frequency_eV": 5.08, "resistivity_times_mean_free_path_along_best_axis_1e-16_ohm_m2": 14.1, "resistivity_times_mean_free_path_along_worst_axis_1e-16_ohm_m2": null}, "ground_state": {"method": "r²SCAN+rVV10", "program": "dft", "energy_above_hull_meV_per_atom": 5, "magnetic_order": "none"}, "notes_on_the_results": {"notes": ["The plasma frequency is 5.08 eV in the ab plane and 0.13 along c, with a root mean square of 4.15. On their own k-mesh, these sums have 0.12 states per eV and atom at the Fermi level.", "The resistivity times λ is 14.1 × 10⁻¹⁶ Ω m² in the ab plane and 18000 along c, with a harmonic mean of 21.1. A product of over 999 isn't given as a value, since it is only rough, and the k-mesh's noise can make it far too low.", "A plasma frequency under 0.2 eV may be mostly the k-mesh's noise."]}, "run_times": {"this_property": ["r²SCAN+rVV10 single point with band energies, 5 runs (19 atoms, 324 k-points): from 9 s (bands at 48 k-points) to 20 s (bands at 320 k-points) on 16 vCPUs (AMD EPYC), summing to 77 s.", "BoltzTraP2, band interpolation and Boltzmann transport, 3 runs (19 atoms, 7 bands): from 5 s (108 irreducible k-points) to 7 s (260 irreducible k-points) on 4 vCPUs (Intel Xeon), summing to 19 s.", "Together these used 22 vCPU-minutes."]}}